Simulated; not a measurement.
{"formula": "Ba8Sr6Ni", "space_group": "R-3", "property": "Bader charges", "method": {"name": "r²SCAN, with Bader's analysis of the density", "program": "our DFT code", "known_error": "In our tests on over 100 crystals, our DFT code's and VASP's mean charges of an element differed by 0.01 e in the median, and by about 0.3 e at most, in perchlorates, where our DFT code's match a calculation with all the electrons."}, "notes": ["Sites are numbered by element in the order of the structure's list, and are given only where an element's atoms differ by 0.05 e or more.", "A Bader charge is not an oxidation state: in a salt it's usually smaller, and in an alloy it also counts how the atoms share the space.", "Our own script averages the atoms' charges, and gives any maximum of the density on a bond between two like atoms of a non-metal or metalloid to those atoms.", "Electrons between the atoms, as in an electride, count as an atom's unless the density has a maximum there.", "The remaining notes are on the crystal's structure and ground state.", "r²SCAN can give a metal moments that are too large, or that the real one lacks, and can choose the wrong order."], "structure": {"cell": {"a": 11.805, "c": 21.983}, "sites": [["Ba", "6c", 0, 0, 0.2545], ["Ba", "18f", 0.0461, 0.2321, 0.9189], ["Sr", "18f", 0.0548, 0.2363, 0.4192], ["Ni", "3a", 0, 0, 0]], "relaxed_in": "r²SCAN", "starting_structure": "a guess, made by putting other elements into another crystal's structure, and relaxing or resizing it with learned potentials"}, "values": {"mean_charges_e": {"Ba": 0.49, "Sr": -0.34, "Ni": -1.87}, "charges_of_unlike_sites_e": {"Ba1": 0.21, "Ba2": 0.58}, "mean_basin_volumes_Å3": {"Ba": 52.8, "Sr": 69.8, "Ni": 43.0}}, "ground_state": {"method": "r²SCAN", "program": "our DFT code", "energy_above_hull_meV_per_atom": 18, "magnetic_order": "ferromagnetic", "kind_of_order_is_decided_in_this_method": false}, "run_times": {"this_property": ["Our DFT code, r²SCAN single point with Bader charges (15 atoms, 5×5×5 k-mesh, spin-polarised): 15 min on 16 vCPUs (AMD EPYC)."]}}